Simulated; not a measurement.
{"series": "O replaced by 2 X (5.3 per nm², or 7/3 for each (1×1) cell of the unreconstructed face), on bare monoclinic HfO₂(-111)", "what_changes": "the halogen X", "about": "These values are gathered from the members' own records, and the series may have further members that aren't given here. A pair of members is compared in the methods that have both. The methods disagree on it if two put it in opposite orders, each by more than any stated margin, and it's otherwise too close to tell if one is within that margin. Signs are counted likewise. A percentage is null where the mean size is within the margin. Agreement between methods doesn't show that they're right.", "quantities": [{"quantity": "the mean energy of O(surface) + 2 HX(g) → 2 X(surface) + H₂O(g), in eV", "methods_and_checks": ["r²SCAN+rVV10, on the lowest structures that a search on learned potentials and DFT's relaxations found. A mean or a change counts from the starting surface. RPBE, rev-vdW-DF2 and HSE06 are single points on the r²SCAN+rVV10 structures and lattice, and of those only rev-vdW-DF2 has dispersion. The cell keeps the untreated lattice, so a modified layer can be strained. Energies have no zero-point, thermal or spin–orbit terms, and none is a barrier. These values haven't been checked against measurements."], "members": [{"member": "F", "note": "Back bonds broken in the cell, besides those of the atoms that were exchanged: 0. Added atoms that lie beneath a neighbour: 2.", "r²SCAN+rVV10": -2.07, "RPBE": -1.42, "rev-vdW-DF2": -1.77, "HSE06": -1.77}, {"member": "Cl", "note": "Back bonds broken in the cell, besides those of the atoms that were exchanged: 1. Added atoms that lie beneath a neighbour: 4. Atoms other than H, N, O, S and halogens that lie over 1.2 Å from the starting places that they best match: 1 Hf (up to 5.6 Å; 1 lifted by over 1.5 Å, and at most 3.9).", "r²SCAN+rVV10": -1.12, "RPBE": -0.41, "rev-vdW-DF2": -0.94, "HSE06": -0.86}, {"member": "Br", "note": "Back bonds broken in the cell, besides those of the atoms that were exchanged: 4. Added atoms that lie beneath a neighbour: 1. Atoms other than H, N, O, S and halogens that lie over 1.2 Å from the starting places that they best match: 2 Hf (up to 5.0 Å; 2 lifted by over 1.5 Å, and at most 3.4).", "r²SCAN+rVV10": -0.97, "RPBE": -0.2, "rev-vdW-DF2": -0.77, "HSE06": -0.67}], "agreement": {"margin": 0.03, "all methods": {"on_each_member's_sign": {"agree": 3, "disagree": 0}, "on_each_pair's_order": {"agree": 3, "disagree": 0}}, "RPBE against r²SCAN+rVV10": {"on_each_member's_sign": {"agree": 3, "disagree": 0}, "on_each_pair's_order": {"agree": 3, "disagree": 0}, "mean_difference": 0.71, "mean_absolute_difference_as_percent_of_the_mean_size": 51.2, "mean_absolute_difference_in_changes_between_members_as_percent_of_their_mean_size": 10.9}, "rev-vdW-DF2 against r²SCAN+rVV10": {"on_each_member's_sign": {"agree": 3, "disagree": 0}, "on_each_pair's_order": {"agree": 3, "disagree": 0}, "mean_difference": 0.227, "mean_absolute_difference_as_percent_of_the_mean_size": 16.3, "mean_absolute_difference_in_changes_between_members_as_percent_of_their_mean_size": 10.9}, "HSE06 against r²SCAN+rVV10": {"on_each_member's_sign": {"agree": 3, "disagree": 0}, "on_each_pair's_order": {"agree": 3, "disagree": 0}, "mean_difference": 0.287, "mean_absolute_difference_as_percent_of_the_mean_size": 20.7, "mean_absolute_difference_in_changes_between_members_as_percent_of_their_mean_size": 3.6}}}, {"quantity": "the rise of the vacuum level over the slab's inside, in eV", "methods_and_checks": ["r²SCAN+rVV10, on the lowest structures that a search on learned potentials and DFT's relaxations found. A mean or a change counts from the starting surface. RPBE, rev-vdW-DF2 and HSE06 are single points on the r²SCAN+rVV10 structures and lattice, and of those only rev-vdW-DF2 has dispersion. The cell keeps the untreated lattice, so a modified layer can be strained. Energies have no zero-point, thermal or spin–orbit terms, and none is a barrier. These values haven't been checked against measurements. A rebuilt layer's shift of levels depends on the structure that its search ended in, which all the methods share. In 76 such layers a second search moved it by a mean 22% (0.24 eV) in r²SCAN+rVV10, and by up to 2 eV, with a change of sign. It moved 78 plain overlayers' shifts by a mean 4%, and seven of those by 0.05 to 0.5 eV."], "members": [{"member": "F", "r²SCAN+rVV10": 1.58, "RPBE": 1.54, "rev-vdW-DF2": 1.49, "HSE06": 1.71}, {"member": "Cl", "r²SCAN+rVV10": 2.25, "RPBE": 2.24, "rev-vdW-DF2": 2.07, "HSE06": 2.36}, {"member": "Br", "r²SCAN+rVV10": 1.56, "RPBE": 1.55, "rev-vdW-DF2": 1.39, "HSE06": 1.62}], "agreement": {"margin": 0.03, "all methods": {"on_each_member's_sign": {"agree": 3, "disagree": 0}, "on_each_pair's_order": {"agree": 2, "disagree": 0, "too_close_to_tell": 1}}, "RPBE against r²SCAN+rVV10": {"on_each_member's_sign": {"agree": 3, "disagree": 0}, "on_each_pair's_order": {"agree": 2, "disagree": 0, "too_close_to_tell": 1}, "mean_difference": -0.02, "mean_absolute_difference_as_percent_of_the_mean_size": 1.1, "mean_absolute_difference_in_changes_between_members_as_percent_of_their_mean_size": 4.3}, "rev-vdW-DF2 against r²SCAN+rVV10": {"on_each_member's_sign": {"agree": 3, "disagree": 0}, "on_each_pair's_order": {"agree": 2, "disagree": 0, "too_close_to_tell": 1}, "mean_difference": -0.147, "mean_absolute_difference_as_percent_of_the_mean_size": 8.2, "mean_absolute_difference_in_changes_between_members_as_percent_of_their_mean_size": 13.0}, "HSE06 against r²SCAN+rVV10": {"on_each_member's_sign": {"agree": 3, "disagree": 0}, "on_each_pair's_order": {"agree": 2, "disagree": 0, "too_close_to_tell": 1}, "mean_difference": 0.1, "mean_absolute_difference_as_percent_of_the_mean_size": 5.6, "mean_absolute_difference_in_changes_between_members_as_percent_of_their_mean_size": 10.1}}}, {"quantity": "the energy to take off HfX₄(g), in eV", "methods_and_checks": ["r²SCAN+rVV10. Each value is one local removal from the lowest structure that a search found, with ligands from within 5 Å. What stays behind was only relaxed, so a value is an upper bound, and can jump by several eV between members with the atom that was within reach and how well its hole heals. All the methods share those structures, so their agreement doesn't make such a jump a trend in etching. None has been checked against a measurement. RPBE, rev-vdW-DF2 and HSE06 are single points on the r²SCAN+rVV10 structures and lattice, and of those only rev-vdW-DF2 has dispersion. The cell keeps the untreated lattice, so a modified layer can be strained. Energies have no zero-point, thermal or spin–orbit terms, and none is a barrier."], "members": [{"member": "F", "note": "Bonds cut: 3 Hf–O and 5 Hf–F. It had 4 of its 4 ligands, but by the net change it left 1 of those behind, and took 1 from other atoms.", "r²SCAN+rVV10": 5.47, "RPBE": 2.27, "rev-vdW-DF2": 4.46, "HSE06": 4.09}, {"member": "Cl", "note": "Bonds cut: 3 Hf–Cl. It had 4 of its 4 ligands already.", "r²SCAN+rVV10": 1.32, "RPBE": -0.33, "rev-vdW-DF2": 1.02, "HSE06": 0.51}, {"member": "Br", "note": "Bonds cut: 1 Hf–O and 5 Hf–Br. It had 4 of its 4 ligands, but by the net change it left 1 of those behind, and took 1 from other atoms.", "r²SCAN+rVV10": 2.73, "RPBE": -0.17, "rev-vdW-DF2": 2.23, "HSE06": 1.32}], "agreement": {"margin": 0.03, "all methods": {"on_each_member's_sign": {"agree": 1, "disagree": 2}, "on_each_pair's_order": {"agree": 3, "disagree": 0}}, "RPBE against r²SCAN+rVV10": {"on_each_member's_sign": {"agree": 1, "disagree": 2}, "on_each_pair's_order": {"agree": 3, "disagree": 0}, "mean_difference": -2.58, "mean_absolute_difference_as_percent_of_the_mean_size": 81.4, "mean_absolute_difference_in_changes_between_members_as_percent_of_their_mean_size": 37.3}, "rev-vdW-DF2 against r²SCAN+rVV10": {"on_each_member's_sign": {"agree": 3, "disagree": 0}, "on_each_pair's_order": {"agree": 3, "disagree": 0}, "mean_difference": -0.603, "mean_absolute_difference_as_percent_of_the_mean_size": 19.0, "mean_absolute_difference_in_changes_between_members_as_percent_of_their_mean_size": 17.1}, "HSE06 against r²SCAN+rVV10": {"on_each_member's_sign": {"agree": 3, "disagree": 0}, "on_each_pair's_order": {"agree": 3, "disagree": 0}, "mean_difference": -1.2, "mean_absolute_difference_as_percent_of_the_mean_size": 37.8, "mean_absolute_difference_in_changes_between_members_as_percent_of_their_mean_size": 14.5}}}]}